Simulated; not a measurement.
{"formula": "FrTcO4", "space_group": "I4_1/amd", "property": "orbital make-up of the electronic states", "method": {"name": "r²SCAN, with Löwdin's projections of the states", "program": "our DFT code", "known_error": "In our tests on 61 crystals, our DFT code and VASP agreed within 0.05 eV on a centre and 1 point on a share nine times in ten, but another choice of orbitals often changes a share by 10 to 60% of itself, and typically moves a centre by 0.1 eV, or by 0.3 for an early metal's d and 0.7 for a metal's p."}, "notes": ["Our DFT code projects the states on free atoms' orbitals, made orthogonal by Löwdin's method, and our own script averages over energy, so counts and shares are approximate.", "A shell's centre is the mean energy of the middle 80% of its filled states, over all its element's atoms, and its marks are the means around their 10% and 90% points. Its count includes its share of the bonds, so a formally empty shell has one too.", "What a shell has below the lowest energy that is counted, as in the 2s bands of N, O and F, is left out, so its count can be short.", "Energies are from the valence-band top, and states are counted down to −12 eV. A shell may have gaps between its marks, so its centre is a mean and needn't be a level. Weight in a distant band can pull a mark far out, and the centre too.", "The shares of the highest filled and the lowest empty state are means over any states that are degenerate with them. Those within 0.3 eV can differ, since a flatter band nearby can outweigh that state.", "The rest of the states lies in shells that aren't named, such as most elements' outer s, or in no orbital, as between the atoms. Most metals' empty p shells aren't projected on, so their neighbours' counts and shares take in part of that weight.", "The values leave out spin–orbit coupling.", "The remaining notes are on the crystal's structure and ground state.", "Nearly all the compounds of Fr from which the hull is built are copies of like elements' compounds, so a missing competing phase is likelier than usual.", "The gap in r²SCAN is typically 20 to 30% too narrow, by our tests."], "values": {"filled_shells": {"Tc 4d": {"electrons_per_atom": 4.2, "centre_eV": -3.84, "lower_mark_eV": -4.5, "upper_mark_eV": -3.2}, "O 2p": {"electrons_per_atom": 4.7, "centre_eV": -1.45, "lower_mark_eV": -4.1, "upper_mark_eV": -0.2}}, "shares_within_0.3_eV_of_the_valence_band_top_percent": {"O 2p": 98, "the rest": 2}, "shares_within_0.3_eV_of_the_conduction_band_bottom_percent": {"Tc 4d": 48, "O 2p": 48, "the rest": 4}, "shares_of_the_highest_filled_state_percent": {"O 2p": 99, "the rest": 1}, "shares_of_the_lowest_empty_state_percent": {"Tc 4d": 48, "O 2p": 42, "the rest": 10}}, "structure": {"origin_choice": 2, "cell": {"a": 5.918, "c": 15.098}, "sites": [["Fr", "4a", 0, 0.75, 0.125], ["Tc", "4b", 0, 0.25, 0.375], ["O", "16h", 0, 0.0122, 0.3102]], "relaxed_in": "r²SCAN", "starting_structure": "a guess, made by putting other elements into another crystal's structure, with its cell estimated from like compounds, by learned potentials and a fit to DFT's volumes"}, "ground_state": {"method": "r²SCAN", "program": "our DFT code", "energy_above_hull_meV_per_atom": 0, "magnetic_order": "none"}, "notes_on_the_results": {"notes": ["The remaining notes are on the crystal's structure and ground state.", "The crystal's relaxation began in space group I4_1/a with 12 atoms in the primitive cell, and ended within 0.03 Å of the higher symmetry of space group I4_1/amd."]}, "run_times": {"this_property": ["Our DFT code, r²SCAN single point with density of states (12 atoms, 5×5×5 k-mesh, 10×10×10 k-mesh for the density of states): 24 s on 16 vCPUs (Intel Xeon)."]}}